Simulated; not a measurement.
{"material": "P6₃/mmc ScAl₃C₃(10-10) on Pmc2₁ InGaN₂(010) [wurtzite (10-10)]", "family": "junctions of semiconductors and insulators", "design": {"substrate": "InGaN2", "film": "ScAl3C3", "fit": 1}, "method": "One abrupt interface between two stoichiometric slabs in vacuum, at 0 K, with the film strained to the substrate. Indices are on the axes of each space group's standard setting. Each crystal was relaxed beforehand in r²SCAN+rVV10 in VASP. The learned potential PET-MAD ranked its faces and endings, and with D3 chose the arrangement, and but for magnetic metals and some other magnets set the film's thinning and inner displacements and each slab's far face, which DFT holds as they are. r²SCAN+rVV10 in our DFT code (PAW, 480 eV, dipole correction) relaxed up to 6 Å on each side of the interface, and the same atoms of each slab alone, for up to three pairs of endings. The values are those of the pair with the highest work of separation less the cost of its two cuts, which is the potential's less what the bare slabs gain in DFT. Band edges are those of the unstrained bulk crystals in HSE06, plus any spin–orbit shift from r²SCAN in VASP, lined up by the atoms' potentials in each slab's middle, and followed to the interface along any field there.", "check_against_measurements": {"summary": "The valence offsets were compared with published measurements on 103 pairs, whatever face was measured, and the conduction offsets on 40, many of them derived from measured gaps. They were 0.91 and 0.93 eV off (root mean square). Half of the valence offsets were within 0.38 eV, but 19 missed by over 1 eV, and the worst by 3.9 eV. Sorted afterwards, those with a face that is said to be made neutral by a partly filled plane, or with a warning of a field, did no better than predicting no change, and those with a gap of over 6 eV were about 1.2 eV off. The work and the dipole are unchecked. About a fifth of the library was added after this comparison: most of its magnets, ordered alloys and semimetals, every crystal of over 24 atoms, and those with Pr, Nd or a noble gas.", "properties": {"valence offset": {"bar": "missed, with a mean error in a change of 0.92 eV, against a bar of 0.35 and 1.76 for predicting no change", "least_change_taken_as_resolved": "0.95 eV"}, "conduction offset": {"bar": "missed, with a mean error in a change of 0.70 eV, against a bar of 0.35 and 1.42 for predicting no change", "least_change_taken_as_resolved": "0.95 eV"}}}, "warnings": ["Under this face, InGaN₂'s ordered cell has planes with unlike shares of In and Ga, where a random alloy's are alike. So its bare levels and the values belong to this ordering and ending, and needn't be the alloy's.", "InGaN₂ is a small ordered cell, which stands for a crystal whose mixed atoms are usually disordered. Its gap and band edges may differ from a random one's by a few tenths of an eV.", "Nothing tests how far the two crystals would react in time, or whether this interface could be grown. Other faces, endings or oxygen contents can give very different values."], "caution": "Some of these results are doubtful; see the notes after them.", "substrate": {"formula": "InGaN2", "space_group": "Pmc2_1", "lattice_lengths_A": [3.341, 5.848, 5.45], "face": "(010)", "cells_in_the_ending": 1, "outer_planes_before_relaxing": "InN, GaN at 1.0 Å, GaN at 2.8 Å", "on_the_relaxed_bare_face": "each element's outermost atom lies at a depth of 0.0 Å for N, 0.2 Å for In and 0.8 Å for Ga", "hse06_gap_eV": 1.59, "r2scan_rvv10_gap_without_spin_orbit_coupling_eV": 0.82, "spin_orbit_coupling_included": true, "bare_ionisation_energy_eV": 5.83, "bare_electron_affinity_eV": 4.23}, "film": {"formula": "ScAl3C3", "space_group": "P6_3/mmc", "lattice_lengths_A": [3.342, 3.342, 16.691], "face": "(10-10)", "cells_in_the_ending": 1, "outer_planes_before_relaxing": "Al₂C, AlC₂ at 1.0 Å, Sc₂ at 1.9 Å, Al₃C₃ at 2.9 Å (the cut goes through a plane of Al₃C₃, and leaves it partly filled, with Al₂C)", "on_the_relaxed_bare_face": "each element's outermost atom lies at a depth of 0.0 Å for C, 0.1 Å for Al and 2.0 Å for Sc", "note": "The lattice lengths are the unstrained crystal's, and the bare levels the strained film's.", "hse06_gap_eV": 0.73, "r2scan_rvv10_gap_without_spin_orbit_coupling_eV": 0.26, "spin_orbit_coupling_included": false, "bare_ionisation_energy_eV": 4.16, "bare_electron_affinity_eV": 3.43}, "fit": "1 cell of ScAl₃C₃(10-10) on 3 of InGaN₂(010), with [1-210] along [100], in 54.6 Å² and 208 atoms; the film is strained by +0.0% and −2.1% in the plane and +0.5% along its normal", "values": {"valence_offset_eV": 1.54, "conduction_offset_eV": 0.68, "work_of_separation_J_per_m2": 1.92, "shortest_distance_across_A": 1.9, "interface_dipole_eV": -0.12, "alignment": "staggered (type II), with the lower conduction edge in InGaN₂ and the higher valence edge in ScAl₃C₃"}, "standard_errors": {"work_of_separation_J_per_m2": 0.01, "valence_offset_eV": 0.24, "conduction_offset_eV": 0.24, "interface_dipole_eV": 0.31}, "definitions": {"valence_offset_eV": "The film's valence edge less the substrate's.", "conduction_offset_eV": "The film's conduction edge less the substrate's.", "work_of_separation_J_per_m2": "The energy to part the interface into two relaxed slabs, with the film still strained.", "shortest_distance_across_A": "The shortest distance between an atom of the substrate and one of the film.", "interface_dipole_eV": "How far joining raises the film's levels against the substrate's, from where a common vacuum level puts them.", "standard_errors": "Rough allowances for tied endings, a field in a slab, charge in r²SCAN's bands or a semimetal's gap on the k-mesh. They aren't statistical, and leave out the method's own error."}, "search": ["the learned potential PET-MAD, with D3's dispersion, relaxed 32 placings of 2 pairs of endings, and has a work of separation of 1.91 J/m² for this one", "InGaN₂ ends, before relaxing and in one cell of its face, in InN, GaN at 1.0 Å, GaN at 2.8 Å", "ScAl₃C₃ ends, before relaxing and in one cell of its face, in Al₂C, AlC₂ at 1.0 Å, Sc₂ at 1.9 Å, Al₃C₃ at 2.9 Å (the cut goes through a plane of Al₃C₃, and leaves it partly filled, with Al₂C)", "InGaN₂'s indices are on its ordered cell's axes, and its (010) is the (10-10) face of its parent wurtzite"], "other_endings": ["in the same DFT with InGaN₂ ending in GaN, InN at 1.0 Å, which ranks 0.06 J/m² behind: valence offset +1.80 eV, conduction offset +0.94 eV, dipole −0.60 eV and work of separation 1.91 J/m², with a bare ionisation energy of 6.56 eV for InGaN₂ and Al–N nearest across (its joined cell's furthest atom, of Al, moved 0.51 Å; less sure, for charge in r²SCAN's own bands)", "another pair of endings ties with the first, in this ranking or in the potential's alone, so its values could have come first"], "bonding": "shortest distance across 1.90 Å (Al–N, the film's atom first); contacts within 1.17 times their covalent radii and 0.7 Å of both atoms' shortest: Al–N 3.7 per nm² at 1.90–1.95 Å, C–In 1.8 per nm² at 2.14 Å", "structure": {"cell_A": [[3.341, 0.0, 0.0], [0.0, 16.349, 0.0], [0.0, 0.0, 60.48]], "symbols": "In N Ga N N Ga N In In N Ga N N Ga N In In N Ga N N Ga N In In N Ga N N Ga N In In N Ga N N Ga N In In N Ga N N Ga N In In N Ga N N Ga N In In N Ga N N Ga N In In N Ga N N Ga N In In N Ga N N Ga N In In N Ga N N Ga N In In N Ga N N Ga N In Al Al C Al C C Sc Sc Al Al Al C C C Al Al Al C C C Sc Sc Al Al Al C C C Al Al Al C C C Sc Sc Al Al Al C C C Al Al Al C C C Sc Sc Al Al Al C C C Al Al Al C C C Sc Sc Al Al Al C C C Al Al Al C C C Sc Sc Al Al Al C C C Al Al Al C C C Sc Sc Al Al Al C C C Al Al Al C C C Sc Sc Al C C Al Al C", "substrate_atoms": 96, "positions_from_the_learned_potential_A": [[3.34, 5.25, 6.78], [0.0, 3.22, 6.56], [1.67, 2.71, 7.39], [1.67, 0.78, 7.6], [1.67, 3.5, 9.25], [1.67, 5.43, 9.42], [0.0, 0.57, 10.27], [0.0, 2.74, 10.32], [0.0, 5.45, 12.35], [0.0, 3.28, 12.42], [1.67, 2.72, 13.33], [1.67, 0.77, 13.43], [1.67, 3.5, 15.1], [1.67, 5.44, 15.2], [0.0, 0.55, 16.11], [0.0, 2.72, 16.18], [0.0, 5.45, 18.2], [0.0, 3.28, 18.27], [1.67, 2.72, 19.18], [1.67, 0.77, 19.27], [1.67, 3.5, 20.95], [1.67, 5.44, 21.05], [0.0, 0.55, 21.96], [0.0, 2.72, 22.03], [3.34, 5.46, 24.04], [0.0, 3.29, 24.06], [1.67, 2.7, 24.91], [1.67, 0.77, 25.14], [1.67, 3.57, 26.6], [1.67, 5.46, 26.88], [0.0, 0.62, 27.83], [3.34, 2.84, 27.64], [3.34, 10.7, 6.78], [0.0, 8.67, 6.56], [1.67, 8.16, 7.39], [1.67, 6.23, 7.6], [1.67, 8.95, 9.25], [1.67, 10.88, 9.42], [0.0, 6.02, 10.27], [0.0, 8.19, 10.32], [0.0, 10.9, 12.35], [0.0, 8.73, 12.42], [1.67, 8.17, 13.33], [1.67, 6.22, 13.43], [1.67, 8.95, 15.1], [1.67, 10.89, 15.2], [0.0, 6.0, 16.11], [0.0, 8.17, 16.18], [0.0, 10.9, 18.2], [0.0, 8.73, 18.27], [1.67, 8.17, 19.18], [1.67, 6.22, 19.27], [1.67, 8.95, 20.95], [1.67, 10.89, 21.05], [0.0, 6.0, 21.96], [0.0, 8.17, 22.03], [3.34, 10.93, 24.06], [0.0, 8.75, 24.13], [1.67, 8.19, 25.0], [1.67, 6.26, 25.12], [1.67, 8.91, 26.86], [1.67, 10.89, 27.0], [0.0, 5.92, 27.9], [0.0, 8.05, 27.8], [3.34, 16.15, 6.78], [0.0, 14.12, 6.56], [1.67, 13.61, 7.39], [1.67, 11.68, 7.6], [1.67, 14.4, 9.25], [1.67, 16.33, 9.42], [0.0, 11.47, 10.27], [0.0, 13.64, 10.32], [0.0, 16.35, 12.35], [0.0, 14.18, 12.42], [1.67, 13.62, 13.33], [1.67, 11.67, 13.43], [1.67, 14.4, 15.1], [1.67, 16.34, 15.2], [0.0, 11.45, 16.11], [0.0, 13.62, 16.18], [0.0, 16.35, 18.2], [0.0, 14.18, 18.27], [1.67, 13.62, 19.18], [1.67, 11.67, 19.27], [1.67, 14.4, 20.95], [1.67, 16.34, 21.05], [0.0, 11.45, 21.96], [0.0, 13.62, 22.03], [0.0, 0.0, 24.05], [0.0, 14.18, 24.13], [1.67, 13.61, 24.99], [1.67, 11.67, 25.16], [1.67, 14.43, 26.83], [1.67, 0.05, 26.97], [0.0, 11.38, 27.85], [0.0, 13.42, 27.65], [1.68, 9.33, 53.65], [1.68, 13.15, 53.78], [1.68, 11.23, 53.92], [0.0, 11.34, 52.99], [0.01, 13.88, 53.0], [0.01, 8.49, 52.91], [1.67, 15.39, 52.0], [1.67, 7.12, 51.93], [0.0, 3.64, 51.0], [0.01, 9.32, 51.0], [0.01, 13.27, 51.05], [0.01, 11.28, 51.01], [0.0, 0.28, 51.06], [0.01, 5.67, 50.96], [1.68, 11.42, 50.06], [1.68, 5.17, 49.91], [1.67, 1.15, 50.28], [1.68, 3.14, 50.2], [1.68, 13.91, 50.09], [1.68, 8.53, 50.07], [0.01, 15.43, 49.14], [0.01, 7.24, 49.03], [1.68, 2.9, 48.19], [1.68, 9.33, 48.14], [1.68, 13.28, 48.12], [1.68, 11.3, 48.13], [1.68, 0.57, 48.19], [1.68, 5.85, 48.07], [0.01, 11.29, 47.17], [0.01, 5.1, 47.17], [0.0, 1.14, 47.17], [0.0, 3.12, 47.17], [0.01, 13.96, 47.17], [0.01, 8.63, 47.17], [1.68, 15.38, 46.2], [1.68, 7.21, 46.2], [0.0, 3.12, 45.24], [0.01, 9.32, 45.23], [0.01, 13.27, 45.23], [0.01, 11.29, 45.23], [0.0, 0.45, 45.24], [0.01, 5.79, 45.24], [1.68, 11.29, 44.26], [1.68, 5.1, 44.26], [1.68, 1.14, 44.27], [1.68, 3.12, 44.26], [1.68, 13.96, 44.26], [1.68, 8.63, 44.26], [0.01, 15.38, 43.29], [0.0, 7.21, 43.29], [1.68, 3.12, 42.33], [1.68, 9.32, 42.32], [1.68, 13.27, 42.32], [1.68, 11.29, 42.32], [1.68, 0.45, 42.33], [1.68, 5.79, 42.33], [0.01, 11.29, 41.35], [0.01, 5.1, 41.36], [0.0, 1.14, 41.36], [0.0, 3.12, 41.36], [0.01, 13.96, 41.35], [0.01, 8.63, 41.35], [1.68, 15.38, 40.39], [1.68, 7.21, 40.39], [0.0, 3.12, 39.42], [0.01, 9.32, 39.42], [0.01, 13.27, 39.42], [0.01, 11.29, 39.42], [0.0, 0.45, 39.42], [0.01, 5.79, 39.42], [1.68, 11.29, 38.44], [1.68, 5.1, 38.45], [1.68, 1.14, 38.45], [1.68, 3.12, 38.45], [1.68, 13.96, 38.44], [1.68, 8.63, 38.44], [0.01, 15.38, 37.48], [0.0, 7.21, 37.48], [1.68, 3.12, 36.51], [1.68, 9.32, 36.51], [1.68, 13.27, 36.51], [1.68, 11.29, 36.51], [1.68, 0.45, 36.51], [1.68, 5.79, 36.51], [0.0, 11.52, 35.49], [0.01, 5.09, 35.54], [0.0, 1.14, 35.53], [0.01, 3.13, 35.53], [0.01, 13.83, 35.51], [0.0, 8.54, 35.62], [1.68, 15.33, 34.55], [1.68, 7.17, 34.62], [0.01, 3.16, 33.59], [0.0, 9.24, 33.78], [0.0, 13.25, 33.41], [0.0, 11.26, 33.49], [0.0, 0.44, 33.63], [0.01, 5.83, 33.6], [1.67, 10.76, 32.7], [1.68, 5.13, 32.57], [1.68, 1.16, 32.69], [1.68, 3.15, 32.62], [1.68, 14.12, 32.65], [1.67, 8.75, 32.75], [0.01, 15.39, 31.74], [0.01, 7.29, 31.72], [1.67, 2.89, 30.66], [1.67, 0.54, 30.74], [1.68, 6.04, 30.73], [0.0, 5.26, 29.75], [0.0, 0.97, 29.69], [0.0, 3.21, 29.75]], "relaxed_positions_A": [[3.34, 5.25, 6.78], [0.0, 3.22, 6.56], [1.67, 2.71, 7.39], [1.67, 0.78, 7.6], [1.67, 3.5, 9.25], [1.67, 5.43, 9.42], [0.0, 0.57, 10.27], [0.0, 2.74, 10.32], [0.0, 5.45, 12.35], [0.0, 3.28, 12.42], [1.67, 2.72, 13.33], [1.67, 0.77, 13.43], [1.67, 3.5, 15.1], [1.67, 5.44, 15.2], [0.0, 0.55, 16.11], [0.0, 2.72, 16.18], [0.0, 5.45, 18.2], [0.0, 3.28, 18.27], [1.67, 2.72, 19.18], [1.67, 0.77, 19.27], [1.67, 3.5, 20.95], [1.67, 5.44, 21.05], [0.0, 0.55, 21.96], [0.0, 2.72, 22.03], [3.34, 5.46, 24.06], [0.0, 3.29, 24.06], [1.67, 2.71, 24.91], [1.67, 0.77, 25.13], [1.67, 3.58, 26.59], [1.67, 5.47, 26.89], [0.0, 0.62, 27.83], [3.34, 2.85, 27.64], [3.34, 10.7, 6.78], [0.0, 8.67, 6.56], [1.67, 8.16, 7.39], [1.67, 6.23, 7.6], [1.67, 8.95, 9.25], [1.67, 10.88, 9.42], [0.0, 6.02, 10.27], [0.0, 8.19, 10.32], [0.0, 10.9, 12.35], [0.0, 8.73, 12.42], [1.67, 8.17, 13.33], [1.67, 6.22, 13.43], [1.67, 8.95, 15.1], [1.67, 10.89, 15.2], [0.0, 6.0, 16.11], [0.0, 8.17, 16.18], [0.0, 10.9, 18.2], [0.0, 8.73, 18.27], [1.67, 8.17, 19.18], [1.67, 6.22, 19.27], [1.67, 8.95, 20.95], [1.67, 10.89, 21.05], [0.0, 6.0, 21.96], [0.0, 8.17, 22.03], [3.34, 10.93, 24.08], [0.0, 8.76, 24.13], [1.67, 8.2, 25.02], [1.67, 6.27, 25.13], [1.67, 8.92, 26.87], [1.67, 10.89, 27.02], [0.0, 5.92, 27.88], [0.0, 8.07, 27.87], [3.34, 16.15, 6.78], [0.0, 14.12, 6.56], [1.67, 13.61, 7.39], [1.67, 11.68, 7.6], [1.67, 14.4, 9.25], [1.67, 16.33, 9.42], [0.0, 11.47, 10.27], [0.0, 13.64, 10.32], [0.0, 16.35, 12.35], [0.0, 14.18, 12.42], [1.67, 13.62, 13.33], [1.67, 11.67, 13.43], [1.67, 14.4, 15.1], [1.67, 16.34, 15.2], [0.0, 11.45, 16.11], [0.0, 13.62, 16.18], [0.0, 16.35, 18.2], [0.0, 14.18, 18.27], [1.67, 13.62, 19.18], [1.67, 11.67, 19.27], [1.67, 14.4, 20.95], [1.67, 16.34, 21.05], [0.0, 11.45, 21.96], [0.0, 13.62, 22.03], [0.0, -0.0, 24.06], [0.0, 14.17, 24.13], [1.67, 13.61, 25.02], [1.67, 11.67, 25.17], [1.67, 14.43, 26.84], [1.67, 0.05, 26.97], [0.0, 11.41, 27.85], [0.0, 13.47, 27.72], [1.67, 9.33, 53.65], [1.67, 13.15, 53.78], [1.67, 11.23, 53.92], [0.0, 11.34, 52.99], [0.0, 13.88, 53.0], [0.0, 8.49, 52.9], [1.67, 15.39, 52.0], [1.67, 7.13, 51.93], [0.0, 3.65, 50.99], [0.0, 9.32, 51.0], [0.0, 13.27, 51.04], [0.0, 11.28, 51.01], [0.0, 0.28, 51.06], [0.0, 5.67, 50.96], [1.67, 11.42, 50.06], [1.67, 5.17, 49.91], [1.67, 1.16, 50.28], [1.67, 3.15, 50.2], [1.67, 13.91, 50.08], [1.67, 8.53, 50.07], [0.0, 15.44, 49.14], [0.0, 7.24, 49.03], [1.67, 2.9, 48.19], [1.67, 9.33, 48.14], [1.67, 13.28, 48.12], [1.67, 11.3, 48.13], [1.67, 0.57, 48.19], [1.67, 5.86, 48.06], [0.0, 11.3, 47.16], [0.0, 5.1, 47.17], [0.0, 1.15, 47.17], [0.0, 3.12, 47.17], [0.0, 13.96, 47.17], [0.0, 8.63, 47.17], [1.67, 15.38, 46.2], [1.67, 7.21, 46.2], [0.0, 3.12, 45.23], [0.0, 9.32, 45.23], [0.0, 13.27, 45.23], [0.0, 11.3, 45.23], [0.0, 0.46, 45.23], [0.0, 5.79, 45.23], [1.67, 11.3, 44.26], [1.67, 5.1, 44.26], [1.67, 1.15, 44.26], [1.67, 3.12, 44.26], [1.67, 13.96, 44.26], [1.67, 8.63, 44.26], [0.0, 15.38, 43.29], [0.0, 7.21, 43.29], [1.67, 3.12, 42.33], [1.67, 9.32, 42.32], [1.67, 13.27, 42.32], [1.67, 11.3, 42.32], [1.67, 0.46, 42.33], [1.67, 5.79, 42.32], [0.0, 11.3, 41.35], [0.0, 5.1, 41.35], [0.0, 1.15, 41.35], [0.0, 3.12, 41.35], [0.0, 13.96, 41.35], [0.0, 8.63, 41.35], [1.67, 15.38, 40.38], [1.67, 7.21, 40.38], [0.0, 3.12, 39.42], [0.0, 9.32, 39.41], [0.0, 13.27, 39.41], [0.0, 11.3, 39.41], [0.0, 0.46, 39.42], [0.0, 5.79, 39.42], [1.67, 11.3, 38.44], [1.67, 5.1, 38.44], [1.67, 1.15, 38.45], [1.67, 3.12, 38.44], [1.67, 13.96, 38.44], [1.67, 8.63, 38.44], [0.0, 15.38, 37.47], [0.0, 7.21, 37.47], [1.67, 3.12, 36.51], [1.67, 9.32, 36.5], [1.67, 13.27, 36.5], [1.67, 11.3, 36.5], [1.67, 0.46, 36.51], [1.67, 5.79, 36.51], [0.0, 11.52, 35.49], [0.0, 5.09, 35.54], [0.0, 1.14, 35.52], [0.0, 3.13, 35.52], [0.0, 13.84, 35.51], [0.0, 8.54, 35.61], [1.67, 15.32, 34.54], [1.67, 7.17, 34.62], [0.0, 3.2, 33.58], [0.0, 9.26, 33.77], [0.0, 13.24, 33.41], [0.0, 11.27, 33.49], [0.0, 0.44, 33.62], [0.0, 5.81, 33.58], [1.67, 10.79, 32.66], [1.67, 5.14, 32.56], [1.67, 1.15, 32.68], [1.67, 3.15, 32.61], [1.67, 14.11, 32.64], [1.67, 8.75, 32.75], [0.0, 15.39, 31.74], [0.0, 7.31, 31.72], [1.67, 2.9, 30.65], [1.67, 0.54, 30.73], [1.67, 6.04, 30.7], [0.0, 5.27, 29.72], [0.0, 0.97, 29.69], [0.0, 3.21, 29.75]], "largest_force_eV_per_A": 0.015}, "notes_on_the_results": {"warnings": ["ScAl₃C₃'s bare levels, and so the dipole, are those of its partly filled plane, and may be far from a real surface's. So may the line-up, where the crystals hardly bond.", "In r²SCAN's narrower gaps the two crystals' bands overlap, so charge that passes between them may make the offsets too small."]}, "run_times": ["structure search with the learned potential PET-MAD and D3 (208 atoms): 493 s on 16 vCPUs (AMD EPYC).", "r²SCAN+rVV10 potentials and edges of a bulk crystal in our DFT code, 2 runs (8 to 14 atoms): 4 to 11 s each on 16 vCPUs (AMD EPYC, Intel Xeon).", "HSE06 band edges of a bulk crystal in our DFT code, 2 runs (8 to 14 atoms): 7 to 22 s each on 16 vCPUs (AMD EPYC).", "r²SCAN+rVV10 relaxation of a slab in our DFT code, 5 runs (96 to 208 atoms): 89 to 798 s each on 16 vCPUs (AMD EPYC, Intel Xeon).", "r²SCAN+rVV10 single point of a slab in our DFT code, 5 runs (96 to 208 atoms): 30 to 506 s each on 16 vCPUs (AMD EPYC, Intel Xeon)."]}